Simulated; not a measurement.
{"material": "P6₃/mmc WSe₂(0001) on F-43m LiAlGe(110)", "family": "junctions of semiconductors and insulators", "design": {"substrate": "LiAlGe", "film": "WSe2", "fit": 1}, "method": "One abrupt interface between two stoichiometric slabs in vacuum, at 0 K, with the film strained to the substrate. Indices are on the axes of each space group's standard setting. Each crystal was relaxed beforehand in r²SCAN+rVV10 in VASP. The learned potential PET-MAD ranked its faces and endings, and with D3 chose the arrangement, and but for magnetic metals and some other magnets set the film's thinning and inner displacements and each slab's far face, which DFT holds as they are. r²SCAN+rVV10 in our DFT code (PAW, 480 eV, dipole correction) relaxed up to 6 Å on each side of the interface, and the same atoms of each slab alone, for up to three pairs of endings. The values are those of the pair with the highest work of separation less the cost of its two cuts, which is the potential's less what the bare slabs gain in DFT. Band edges are those of the unstrained bulk crystals in HSE06, plus any spin–orbit shift from r²SCAN in VASP, lined up by the atoms' potentials in each slab's middle, and followed to the interface along any field there.", "check_against_measurements": {"summary": "The valence offsets were compared with published measurements on 103 pairs, whatever face was measured, and the conduction offsets on 40, many of them derived from measured gaps. They were 0.91 and 0.93 eV off (root mean square). Half of the valence offsets were within 0.38 eV, but 19 missed by over 1 eV, and the worst by 3.9 eV. Sorted afterwards, those with a face that is said to be made neutral by a partly filled plane, or with a warning of a field, did no better than predicting no change, and those with a gap of over 6 eV were about 1.2 eV off. The work and the dipole are unchecked. About a fifth of the library was added after this comparison: most of its magnets, ordered alloys and semimetals, every crystal of over 24 atoms, and those with Pr, Nd or a noble gas.", "properties": {"valence offset": {"bar": "missed, with a mean error in a change of 0.92 eV, against a bar of 0.35 and 1.76 for predicting no change", "least_change_taken_as_resolved": "0.95 eV"}, "conduction offset": {"bar": "missed, with a mean error in a change of 0.70 eV, against a bar of 0.35 and 1.42 for predicting no change", "least_change_taken_as_resolved": "0.95 eV"}}}, "known_limit": "Our DFT code often warns that a k-mesh, which is shifted off Γ, lacks the crystal's symmetry. For 107 bulk crystals with that warning, the HSE06 gaps were within 0.1 eV of VASP's. Its effect on the slabs is untested.", "warnings": ["Nothing tests how far the two crystals would react in time, or whether this interface could be grown. Other faces, endings or oxygen contents can give very different values."], "substrate": {"formula": "LiAlGe", "space_group": "F-43m", "lattice_lengths_A": [5.951, 5.951, 5.951], "face": "(110)", "cells_in_the_ending": 1, "outer_planes_before_relaxing": "LiAlGe, LiAlGe at 2.1 Å", "on_the_relaxed_bare_face": "each element's outermost atom lies at a depth of 0.0 Å for Li, 0.2 Å for Ge and 0.8 Å for Al", "hse06_gap_eV": 0.32, "r2scan_rvv10_gap_without_spin_orbit_coupling_eV": 0.25, "spin_orbit_coupling_included": true, "bare_ionisation_energy_eV": 3.89, "bare_electron_affinity_eV": 3.57}, "film": {"formula": "WSe2", "space_group": "P6_3/mmc", "lattice_lengths_A": [3.299, 3.299, 13.083], "face": "(0001)", "cells_in_the_ending": 1, "outer_planes_before_relaxing": "Se, W at 1.7 Å", "on_the_relaxed_bare_face": "each element's outermost atom lies at a depth of 0.0 Å for Se and 1.7 Å for W", "note": "The lattice lengths are the unstrained crystal's, and the bare levels the strained film's.", "hse06_gap_eV": 1.42, "r2scan_rvv10_gap_without_spin_orbit_coupling_eV": 1.12, "spin_orbit_coupling_included": true, "bare_ionisation_energy_eV": 5.09, "bare_electron_affinity_eV": 3.67}, "fit": "8 cells of WSe₂(0001) on 3 of LiAlGe(110), with [1-100] along [001], in 75.1 Å² and 195 atoms; the film is strained by +4.1% and −4.3% in the plane and +0.6% along its normal", "values": {"valence_offset_eV": -1.12, "conduction_offset_eV": -0.03, "work_of_separation_J_per_m2": 0.32, "shortest_distance_across_A": 2.81, "interface_dipole_eV": 0.08, "alignment": "between types I and II, as the two conduction edges are nearly level"}, "standard_errors": {}, "definitions": {"valence_offset_eV": "The film's valence edge less the substrate's.", "conduction_offset_eV": "The film's conduction edge less the substrate's.", "work_of_separation_J_per_m2": "The energy to part the interface into two relaxed slabs, with the film still strained.", "shortest_distance_across_A": "The shortest distance between an atom of the substrate and one of the film.", "interface_dipole_eV": "How far joining raises the film's levels against the substrate's, from where a common vacuum level puts them."}, "search": ["the learned potential PET-MAD, with D3's dispersion, relaxed 32 placings, and has a work of separation of 0.44 J/m² for this one", "LiAlGe ends, before relaxing and in one cell of its face, in LiAlGe, LiAlGe at 2.1 Å", "WSe₂ ends, before relaxing and in one cell of its face, in Se, W at 1.7 Å"], "other_endings": [], "bonding": "shortest distance across 2.81 Å (Se–Li, the film's atom first); contacts within 1.17 times their covalent radii and 0.7 Å of both atoms' shortest: Se–Li 2.7 per nm² at 2.81–2.86 Å", "structure": {"cell_A": [[0.0, 5.951, 0.0], [-12.625, 0.0, 0.0], [0.0, 0.0, 61.44]], "symbols": "Li Al Ge Li Al Ge Li Al Ge Li Al Ge Li Al Ge Li Al Ge Li Al Ge Li Al Ge Li Al Ge Li Al Ge Li Al Ge Li Al Ge Li Al Ge Li Al Ge Li Al Ge Li Al Ge Li Al Ge Li Al Ge Li Al Ge Li Al Ge Li Al Ge Li Al Ge Li Al Ge Li Al Ge Li Al Ge Li Al Ge Li Al Ge Li Al Ge Li Al Ge Li Al Ge Li Al Ge Li Al Ge Li Al Ge Se W Se Se W Se Se W Se Se W Se Se W Se Se W Se Se W Se Se W Se Se W Se Se W Se Se W Se Se W Se Se W Se Se W Se Se W Se Se W Se Se W Se Se W Se Se W Se Se W Se Se W Se Se W Se Se W Se Se W Se Se W Se Se W Se Se W Se Se W Se Se W Se Se W Se Se W Se Se W Se", "substrate_atoms": 99, "positions_from_the_learned_potential_A": [[-8.42, 5.79, 6.79], [-8.42, 2.59, 7.57], [-6.31, 1.44, 7.02], [-6.31, 3.01, 9.26], [-6.31, 0.06, 9.16], [-8.42, 4.51, 9.2], [-8.42, 5.95, 11.33], [-8.42, 2.97, 11.32], [-6.31, 1.48, 11.34], [-6.31, 2.98, 13.43], [-6.31, 0.0, 13.43], [-8.42, 4.46, 13.43], [-8.42, 5.95, 15.53], [-8.42, 2.98, 15.53], [-6.31, 1.49, 15.53], [-6.31, 2.98, 17.64], [-6.31, 0.0, 17.64], [-8.42, 4.46, 17.64], [-8.42, 0.0, 19.74], [-8.42, 2.98, 19.74], [-6.31, 1.49, 19.74], [-6.31, 2.98, 21.84], [-6.31, 5.95, 21.84], [-8.42, 4.46, 21.84], [-8.42, 5.95, 23.95], [-8.42, 2.97, 23.97], [-6.31, 1.48, 23.92], [-6.32, 3.02, 26.0], [-6.32, 0.06, 26.1], [-8.42, 4.53, 26.09], [-8.39, 5.81, 28.76], [-8.43, 2.62, 27.72], [-6.32, 1.45, 28.21], [-4.21, 5.79, 6.79], [-4.21, 2.59, 7.57], [-2.1, 1.44, 7.02], [-2.1, 3.01, 9.26], [-2.1, 0.06, 9.16], [-4.21, 4.51, 9.2], [-4.21, 5.95, 11.33], [-4.21, 2.97, 11.32], [-2.1, 1.48, 11.34], [-2.1, 2.98, 13.43], [-2.1, 0.0, 13.43], [-4.21, 4.46, 13.43], [-4.21, 5.95, 15.53], [-4.21, 2.98, 15.53], [-2.1, 1.49, 15.53], [-2.1, 2.98, 17.64], [-2.1, 0.0, 17.64], [-4.21, 4.46, 17.64], [-4.21, 0.0, 19.74], [-4.21, 2.98, 19.74], [-2.1, 1.49, 19.74], [-2.1, 2.98, 21.84], [-2.1, 5.95, 21.84], [-4.21, 4.46, 21.84], [-4.21, 5.95, 23.95], [-4.21, 2.97, 23.97], [-2.1, 1.48, 23.92], [-2.1, 3.01, 26.0], [-2.1, 0.04, 26.09], [-4.21, 4.53, 26.09], [-4.26, 5.82, 28.79], [-4.21, 2.63, 27.73], [-2.12, 1.43, 28.18], [-0.0, 5.79, 6.79], [-0.0, 2.59, 7.57], [-10.52, 1.44, 7.02], [-10.52, 3.01, 9.26], [-10.52, 0.06, 9.16], [-12.62, 4.51, 9.2], [-12.62, 5.95, 11.33], [-12.62, 2.97, 11.32], [-10.52, 1.48, 11.34], [-10.52, 2.98, 13.43], [-10.52, 0.0, 13.43], [0.0, 4.46, 13.43], [0.0, 5.95, 15.53], [0.0, 2.98, 15.53], [-10.52, 1.49, 15.53], [-10.52, 2.98, 17.64], [-10.52, 0.0, 17.64], [0.0, 4.46, 17.64], [0.0, 0.0, 19.74], [0.0, 2.98, 19.74], [-10.52, 1.49, 19.74], [-10.52, 2.98, 21.84], [-10.52, 5.95, 21.84], [0.0, 4.46, 21.84], [-0.0, 5.94, 23.96], [-0.0, 2.97, 23.97], [-10.52, 1.48, 23.92], [-10.53, 3.01, 26.0], [-10.53, 0.05, 26.09], [-0.0, 4.52, 26.11], [-0.01, 5.89, 29.02], [-0.01, 2.61, 27.76], [-10.51, 1.42, 28.19], [-9.62, 4.81, 54.65], [-8.04, 5.83, 52.98], [-9.62, 4.81, 51.32], [-8.05, 5.88, 47.98], [-9.63, 4.87, 46.31], [-8.05, 5.89, 44.64], [-9.63, 4.86, 41.4], [-8.05, 5.88, 39.73], [-9.63, 4.86, 38.07], [-8.03, 0.0, 34.7], [-9.62, 4.92, 33.06], [-8.05, 5.95, 31.39], [-0.15, 4.81, 54.65], [-11.2, 5.83, 52.98], [-0.15, 4.81, 51.32], [-11.21, 5.88, 47.98], [-0.16, 4.87, 46.31], [-11.21, 5.89, 44.64], [-0.16, 4.86, 41.4], [-11.21, 5.88, 39.73], [-0.16, 4.86, 38.07], [-11.19, 5.95, 34.73], [-0.15, 4.91, 33.09], [-11.21, 5.94, 31.42], [-11.2, 1.84, 54.65], [-9.62, 2.86, 52.98], [-11.2, 1.83, 51.32], [-9.63, 2.91, 47.98], [-11.21, 1.89, 46.31], [-9.63, 2.91, 44.64], [-11.21, 1.89, 41.4], [-9.63, 2.91, 39.73], [-11.21, 1.89, 38.07], [-9.61, 2.97, 34.72], [-11.19, 1.96, 33.05], [-9.62, 2.98, 31.38], [-3.31, 4.81, 54.65], [-1.73, 5.83, 52.98], [-3.31, 4.81, 51.32], [-1.74, 5.88, 47.98], [-3.32, 4.87, 46.31], [-1.74, 5.89, 44.64], [-3.32, 4.86, 41.4], [-1.74, 5.88, 39.73], [-3.32, 4.86, 38.07], [-1.73, 5.95, 34.73], [-3.3, 4.91, 33.06], [-1.71, 5.93, 31.43], [-1.73, 1.84, 54.65], [-0.15, 2.86, 52.98], [-1.73, 1.83, 51.32], [-0.16, 2.91, 47.98], [-1.74, 1.89, 46.31], [-0.16, 2.91, 44.64], [-1.74, 1.89, 41.4], [-0.16, 2.91, 39.73], [-1.74, 1.89, 38.07], [-0.15, 2.95, 34.74], [-1.73, 1.96, 33.05], [-0.15, 2.98, 31.39], [-6.46, 4.81, 54.65], [-4.89, 5.83, 52.98], [-6.47, 4.81, 51.32], [-4.89, 5.88, 47.98], [-6.47, 4.87, 46.31], [-4.89, 5.89, 44.64], [-6.47, 4.86, 41.4], [-4.89, 5.88, 39.73], [-6.47, 4.86, 38.07], [-4.89, 0.0, 34.7], [-6.46, 4.92, 33.04], [-4.86, 5.94, 31.4], [-4.88, 1.84, 54.65], [-3.31, 2.86, 52.98], [-4.89, 1.83, 51.32], [-3.32, 2.91, 47.98], [-4.89, 1.89, 46.31], [-3.32, 2.91, 44.64], [-4.89, 1.89, 41.4], [-3.32, 2.91, 39.73], [-4.89, 1.89, 38.07], [-3.31, 2.97, 34.72], [-4.88, 1.97, 33.04], [-3.3, 2.98, 31.38], [-8.04, 1.84, 54.65], [-6.47, 2.86, 52.98], [-8.04, 1.83, 51.32], [-6.47, 2.91, 47.98], [-8.05, 1.89, 46.31], [-6.47, 2.91, 44.64], [-8.05, 1.89, 41.4], [-6.47, 2.91, 39.73], [-8.05, 1.89, 38.07], [-6.46, 2.98, 34.7], [-8.04, 1.97, 33.04], [-6.46, 2.99, 31.37]], "relaxed_positions_A": [[-8.42, 5.79, 6.79], [-8.42, 2.59, 7.57], [-6.31, 1.44, 7.02], [-6.31, 3.01, 9.26], [-6.31, 0.06, 9.16], [-8.42, 4.51, 9.2], [-8.42, 5.95, 11.33], [-8.42, 2.97, 11.32], [-6.31, 1.48, 11.34], [-6.31, 2.98, 13.43], [-6.31, 0.0, 13.43], [-8.42, 4.46, 13.43], [-8.42, 5.95, 15.53], [-8.42, 2.98, 15.53], [-6.31, 1.49, 15.53], [-6.31, 2.98, 17.64], [-6.31, 0.0, 17.64], [-8.42, 4.46, 17.64], [-8.42, 0.0, 19.74], [-8.42, 2.98, 19.74], [-6.31, 1.49, 19.74], [-6.31, 2.98, 21.84], [-6.31, 5.95, 21.84], [-8.42, 4.46, 21.84], [-8.42, 5.95, 23.95], [-8.42, 2.97, 23.95], [-6.31, 1.48, 23.93], [-6.31, 3.03, 25.98], [-6.31, 0.06, 26.09], [-8.42, 4.54, 26.1], [-8.39, 5.81, 28.64], [-8.42, 2.63, 27.72], [-6.32, 1.46, 28.23], [-4.21, 5.79, 6.79], [-4.21, 2.59, 7.57], [-2.1, 1.44, 7.02], [-2.1, 3.01, 9.26], [-2.1, 0.06, 9.16], [-4.21, 4.51, 9.2], [-4.21, 5.95, 11.33], [-4.21, 2.97, 11.32], [-2.1, 1.48, 11.34], [-2.1, 2.98, 13.43], [-2.1, 0.0, 13.43], [-4.21, 4.46, 13.43], [-4.21, 5.95, 15.53], [-4.21, 2.98, 15.53], [-2.1, 1.49, 15.53], [-2.1, 2.98, 17.64], [-2.1, 0.0, 17.64], [-4.21, 4.46, 17.64], [-4.21, 0.0, 19.74], [-4.21, 2.98, 19.74], [-2.1, 1.49, 19.74], [-2.1, 2.98, 21.84], [-2.1, 5.95, 21.84], [-4.21, 4.46, 21.84], [-4.21, 5.94, 23.96], [-4.21, 2.97, 23.95], [-2.1, 1.48, 23.93], [-2.1, 3.02, 25.98], [-2.1, 0.05, 26.09], [-4.21, 4.53, 26.11], [-4.25, 5.81, 28.64], [-4.21, 2.63, 27.73], [-2.11, 1.43, 28.22], [-0.0, 5.79, 6.79], [-0.0, 2.59, 7.57], [-10.52, 1.44, 7.02], [-10.52, 3.01, 9.26], [-10.52, 0.06, 9.16], [-12.62, 4.51, 9.2], [-12.62, 5.95, 11.33], [-12.62, 2.97, 11.32], [-10.52, 1.48, 11.34], [-10.52, 2.98, 13.43], [-10.52, 0.0, 13.43], [0.0, 4.46, 13.43], [0.0, 5.95, 15.53], [0.0, 2.98, 15.53], [-10.52, 1.49, 15.53], [-10.52, 2.98, 17.64], [-10.52, 0.0, 17.64], [0.0, 4.46, 17.64], [0.0, 0.0, 19.74], [0.0, 2.98, 19.74], [-10.52, 1.49, 19.74], [-10.52, 2.98, 21.84], [-10.52, 5.95, 21.84], [0.0, 4.46, 21.84], [-0.0, 5.94, 23.96], [-0.0, 2.96, 23.95], [-10.52, 1.48, 23.93], [-10.52, 3.03, 25.98], [-10.53, 0.05, 26.09], [-0.0, 4.52, 26.11], [0.02, 5.8, 28.62], [-0.0, 2.62, 27.75], [-10.51, 1.44, 28.22], [-9.61, 4.82, 54.6], [-8.03, 5.83, 52.93], [-9.61, 4.81, 51.27], [-8.04, 5.88, 47.94], [-9.62, 4.87, 46.27], [-8.04, 5.89, 44.6], [-9.62, 4.86, 41.36], [-8.04, 5.88, 39.69], [-9.62, 4.86, 38.02], [-8.04, -0.01, 34.76], [-9.63, 4.91, 33.11], [-8.05, 5.93, 31.43], [-0.14, 4.82, 54.6], [-11.19, 5.83, 52.93], [-0.14, 4.81, 51.27], [-11.19, 5.88, 47.94], [-0.15, 4.87, 46.27], [-11.19, 5.89, 44.6], [-0.15, 4.86, 41.36], [-11.19, 5.88, 39.69], [-0.15, 4.86, 38.02], [-11.19, 5.93, 34.79], [-0.15, 4.9, 33.15], [-11.22, 5.92, 31.46], [-11.18, 1.84, 54.6], [-9.61, 2.86, 52.93], [-11.19, 1.84, 51.27], [-9.62, 2.91, 47.94], [-11.19, 1.89, 46.27], [-9.62, 2.91, 44.6], [-11.19, 1.89, 41.36], [-9.62, 2.91, 39.69], [-11.19, 1.89, 38.02], [-9.62, 2.95, 34.77], [-11.2, 1.93, 33.1], [-9.63, 2.96, 31.43], [-3.29, 4.82, 54.6], [-1.72, 5.83, 52.93], [-3.3, 4.81, 51.27], [-1.73, 5.88, 47.94], [-3.3, 4.87, 46.27], [-1.73, 5.89, 44.6], [-3.3, 4.86, 41.36], [-1.73, 5.88, 39.69], [-3.3, 4.86, 38.02], [-1.74, 5.93, 34.79], [-3.3, 4.9, 33.12], [-1.72, 5.91, 31.47], [-1.72, 1.84, 54.6], [-0.14, 2.86, 52.93], [-1.72, 1.84, 51.27], [-0.15, 2.91, 47.94], [-1.73, 1.89, 46.27], [-0.15, 2.91, 44.6], [-1.73, 1.89, 41.36], [-0.15, 2.91, 39.69], [-1.73, 1.89, 38.02], [-0.15, 2.93, 34.78], [-1.73, 1.93, 33.11], [-0.15, 2.96, 31.44], [-6.45, 4.82, 54.6], [-4.87, 5.83, 52.93], [-6.45, 4.81, 51.27], [-4.88, 5.88, 47.94], [-6.46, 4.87, 46.27], [-4.88, 5.89, 44.6], [-6.46, 4.86, 41.36], [-4.88, 5.88, 39.69], [-6.46, 4.86, 38.02], [-4.89, -0.01, 34.76], [-6.46, 4.91, 33.09], [-4.87, 5.92, 31.43], [-4.87, 1.84, 54.6], [-3.3, 2.86, 52.93], [-4.87, 1.84, 51.27], [-3.3, 2.91, 47.94], [-4.88, 1.89, 46.27], [-3.3, 2.91, 44.6], [-4.88, 1.89, 41.36], [-3.3, 2.91, 39.69], [-4.88, 1.89, 38.02], [-3.31, 2.94, 34.77], [-4.89, 1.94, 33.09], [-3.3, 2.96, 31.43], [-8.03, 1.84, 54.6], [-6.45, 2.86, 52.93], [-8.03, 1.84, 51.27], [-6.46, 2.91, 47.94], [-8.04, 1.89, 46.27], [-6.46, 2.91, 44.6], [-8.04, 1.89, 41.36], [-6.46, 2.91, 39.69], [-8.04, 1.89, 38.02], [-6.47, 2.96, 34.76], [-8.04, 1.94, 33.09], [-6.46, 2.97, 31.42]], "largest_force_eV_per_A": 0.017}, "run_times": ["structure search with the learned potential PET-MAD and D3 (195 atoms): 235 s on 16 vCPUs (AMD EPYC).", "r²SCAN+rVV10 potentials and edges of a bulk crystal in our DFT code, 2 runs (3 to 6 atoms): 5 to 6 s each on 16 vCPUs (AMD EPYC).", "HSE06 band edges of a bulk crystal in our DFT code, 2 runs (3 to 6 atoms): 5 to 15 s each on 16 vCPUs (AMD EPYC).", "r²SCAN+rVV10 relaxation of a slab in our DFT code, 3 runs (96 to 195 atoms): 91 to 1,154 s each on 16 vCPUs (Intel Xeon).", "r²SCAN+rVV10 single point of a slab in our DFT code, 3 runs (96 to 195 atoms): 113 to 577 s each on 16 vCPUs (Intel Xeon)."]}